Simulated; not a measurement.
{"series": "Wet etching by H₂O₂ with HCl, as an oxidant, with 3 further water molecules: Si–H, with H or GeH₃ on the centre", "what_changes": "the number of GeH₃ groups on the centre", "about": "These values are gathered from the members' own records, and the series may have further members that aren't given here. A pair of members is compared in the methods that have both. The methods disagree on it if two put it in opposite orders, each by more than any stated margin, and it's otherwise too close to tell if one is within that margin. Signs are counted likewise. A percentage is null where the mean size is within the margin. Agreement between methods doesn't show that they're right.", "quantities": [{"quantity": "the free-energy barrier at 25 °C, in kJ/mol, as the largest rise from the separate reactants, their complex or an intermediate", "methods_and_checks": ["Each cluster is a free molecule, whose name gives the bond that breaks after a dash, or as atoms 1 and 2 of its SMILES, and one step's rate isn't a film's etch rate. The functionals' values are def2-TZVPD single points by PySCF 2.15.1, in SMD water unless another continuum is named, on B3LYP-D4's structures, which a learned potential proposed, and with B3LYP-D4's vibrations. Any CCSD(T) is Psi4 1.11's DLPNO, with MP2's correction to the basis limit and ωB97M-V's solvation. The separate reactants are the cluster alone, and the etchant with its waters, each at 1 mol/L but for water, which is pure. Every method's barrier is along the path whose top is the lowest found by ωB97M-V, though it may start from a minimum beside that path, and every method's highest free energy is on that same path, which needn't be the lowest by the other methods. These calculations missed their check against measurements. ωB97M-V's barriers are 13 kJ/mol (17%) off on average for molecules in water, and order 49 of 53 clearly different pairs rightly, but its differences are about as far off as the measured ones are large. Against films' etch rates it's 27 kJ/mol (30%) off for Si, Ge and their compounds, and 44 (54%) too low for metals' oxides. It orders only 24 of 35 clear pairs of films rightly, and wrongly makes nitride faster than silica in dilute HF, and Ge slower than Si in H₂O₂.", "In our oxidations by peroxides, ωB97M-V is on average 14 kJ/mol (about 12% of the barrier) above CCSD(T) at 100 highest saddles whose O–O is over 1.7 Å, by up to 49, but on average level with it at 292 shorter ones. So a barrier with a long O–O is probably too high, and its choice between two mechanisms with unlike O–O lengths is unreliable.", "The products' complex is the lowest oxidised form that was found, which may lie further steps beyond the last saddle.", "The etchant's parts start together, and the cost of bringing them together from a dilute bath is left out."], "members": [{"member": "SiH₃–H", "note": "Oxidation in one step. Its zero leaves out the coming together of Cl⁻, H₃O⁺ and H₂O₂ from a dilute bath, whose free energy is +42 kJ/mol by ωB97M-V at 1 mol/L, from three waters round each. Its record lists a doubt.", "ωB97M-V": 147.7, "PBE0-D3(BJ)": 134.9, "LC-ωPBE-D3(BJ)": 166.2, "CCSD(T)": 145.8, "ωB97M-V in C-PCM": 151.6}, {"member": "SiH₂(GeH₃)–H", "note": "Oxidation in one step. Its zero leaves out the coming together of Cl⁻, H₃O⁺ and H₂O₂ from a dilute bath, whose free energy is +42 kJ/mol by ωB97M-V at 1 mol/L, from three waters round each.", "ωB97M-V": 143.4, "PBE0-D3(BJ)": 118.8, "r²SCAN-D4": 86.1, "LC-ωPBE-D3(BJ)": 164.4, "ωB97M-V in C-PCM": 144.1}, {"member": "SiH(GeH₃)₂–H", "note": "Oxidation in one step. Its zero leaves out the coming together of Cl⁻, H₃O⁺ and H₂O₂ from a dilute bath, whose free energy is +42 kJ/mol by ωB97M-V at 1 mol/L, from three waters round each.", "ωB97M-V": 141.9, "PBE0-D3(BJ)": 118.6, "r²SCAN-D4": 86.5, "LC-ωPBE-D3(BJ)": 162.2, "ωB97M-V in C-PCM": 143.1}, {"member": "Si(GeH₃)₃–H", "note": "Oxidation in one step. Its zero leaves out the coming together of Cl⁻, H₃O⁺ and H₂O₂ from a dilute bath, whose free energy is +42 kJ/mol by ωB97M-V at 1 mol/L, from three waters round each.", "ωB97M-V": 138.5, "PBE0-D3(BJ)": 115.4, "r²SCAN-D4": 83.6, "LC-ωPBE-D3(BJ)": 158.0, "ωB97M-V in C-PCM": 140.1}]}, {"quantity": "the path's highest free energy above the separate reactants at 25 °C, in kJ/mol", "methods_and_checks": ["Each cluster is a free molecule, whose name gives the bond that breaks after a dash, or as atoms 1 and 2 of its SMILES, and one step's rate isn't a film's etch rate. The functionals' values are def2-TZVPD single points by PySCF 2.15.1, in SMD water unless another continuum is named, on B3LYP-D4's structures, which a learned potential proposed, and with B3LYP-D4's vibrations. Any CCSD(T) is Psi4 1.11's DLPNO, with MP2's correction to the basis limit and ωB97M-V's solvation. The separate reactants are the cluster alone, and the etchant with its waters, each at 1 mol/L but for water, which is pure. Every method's barrier is along the path whose top is the lowest found by ωB97M-V, though it may start from a minimum beside that path, and every method's highest free energy is on that same path, which needn't be the lowest by the other methods. These calculations missed their check against measurements. ωB97M-V's barriers are 13 kJ/mol (17%) off on average for molecules in water, and order 49 of 53 clearly different pairs rightly, but its differences are about as far off as the measured ones are large. Against films' etch rates it's 27 kJ/mol (30%) off for Si, Ge and their compounds, and 44 (54%) too low for metals' oxides. It orders only 24 of 35 clear pairs of films rightly, and wrongly makes nitride faster than silica in dilute HF, and Ge slower than Si in H₂O₂.", "In our oxidations by peroxides, ωB97M-V is on average 14 kJ/mol (about 12% of the barrier) above CCSD(T) at 100 highest saddles whose O–O is over 1.7 Å, by up to 49, but on average level with it at 292 shorter ones. So a barrier with a long O–O is probably too high, and its choice between two mechanisms with unlike O–O lengths is unreliable.", "The products' complex is the lowest oxidised form that was found, which may lie further steps beyond the last saddle.", "The etchant's parts start together, and the cost of bringing them together from a dilute bath is left out."], "members": [{"member": "SiH₃–H", "ωB97M-V": 147.7, "PBE0-D3(BJ)": 134.9, "LC-ωPBE-D3(BJ)": 166.2, "CCSD(T)": 145.8, "ωB97M-V in C-PCM": 151.6}, {"member": "SiH₂(GeH₃)–H", "ωB97M-V": 143.4, "PBE0-D3(BJ)": 118.8, "r²SCAN-D4": 86.1, "LC-ωPBE-D3(BJ)": 164.4, "ωB97M-V in C-PCM": 144.1}, {"member": "SiH(GeH₃)₂–H", "ωB97M-V": 141.9, "PBE0-D3(BJ)": 118.6, "r²SCAN-D4": 86.5, "LC-ωPBE-D3(BJ)": 162.2, "ωB97M-V in C-PCM": 143.1}, {"member": "Si(GeH₃)₃–H", "ωB97M-V": 138.5, "PBE0-D3(BJ)": 115.4, "r²SCAN-D4": 83.6, "LC-ωPBE-D3(BJ)": 158.0, "ωB97M-V in C-PCM": 140.1}]}]}